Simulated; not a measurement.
{"formula": "CsGdNb6Cl18", "space_group": "R3", "property": "magnetic ground state among collinear orders", "method": {"name": "r²SCAN+rVV10", "program": "dft", "known_error": "On compounds whose moments are Gd's in our tests, it told rightly whether a magnet has a net moment or is an antiferromagnet in 74 of 88, and gave a net moment to 14 of the 68 antiferromagnets. Its competing phases and elements may have used any of our builds. Put on one zero, their energies agreed within 0.13 meV per atom in nine of ten, but about one magnetic run in fifty ended in another state."}, "notes": ["The moments are spins alone, and a site's is that within a sphere whose radius is about 0.4 of its atom's shortest bond.", "The gap of a halide in r²SCAN+rVV10 is typically 25 to 35% too narrow, by our tests."], "caution": "Some of these results are doubtful; see the notes after them.", "structure": {"cell": {"a": 9.343, "c": 25.647}, "sites": [["Cs", "3a", 0, 0, -0.003], ["Gd", "3a", 0, 0, 0.2725], ["Nb", "9b", 0.04, 0.1964, 0.8206], ["Nb", "9b", 0.1784, 0.7085, 0.3949], ["Cl", "9b", 0.0277, 0.2478, 0.2142], ["Cl", "9b", 0.0544, 0.2504, 0.4414], ["Cl", "9b", 0.0481, 0.2303, 0.6644], ["Cl", "9b", 0.1163, 0.6948, 0.0015], ["Cl", "9b", 0.1358, 0.7196, 0.7745], ["Cl", "9b", 0.1461, 0.7149, 0.5498]], "relaxed_in": "r²SCAN+rVV10", "starting_structure": "a guess, made by putting other elements into another crystal's structure, and relaxing or resizing it with learned potentials"}, "values": {"magnetic_order": "ferromagnetic", "kind_of_order_is_decided_in_this_method": false, "net_moment_μB_per_formula_unit": 7.0, "magnetisation_T": 0.13, "site_moments_μB": {"Gd": 6.94}}, "ground_state": {"method": "r²SCAN+rVV10", "program": "dft", "energy_above_hull_meV_per_atom": 0}, "notes_on_the_results": {"notes": ["The magnetic order is undecided, since the lowest states are too close to rank with confidence. One of them has opposed spins and no net moment, and the values are for another. The spins lie 9.3 Å or more apart and hardly couple, so they would be paramagnetic at all but the lowest temperatures.", "This is the lowest state found from four collinear starts. With the full k-points, and relaxed only where that promised a gain, the best other state, in which the share of Gd–Gd pairs that are opposed is 2/3 at 9.34 Å and 1/3 at 10.11 Å, lies within 0.1 meV per Gd of it."]}}